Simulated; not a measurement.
{"material": "amorphous Si₆₁Ta₃₂Al₇ oxynitride with 32% N", "family": "silicate, aluminate and oxynitride glasses", "design": {"Al": 7, "Mg": 0, "Sr": 0, "La": 0, "Y": 0, "Sc": 0, "Ta": 32, "Ti": 0, "nitrogen": 32}, "nominal_atomic_percent": {"Si": 21.54, "Ta": 11.3, "Al": 2.47, "O": 43.99, "N": 20.7}, "method": "One small cell of this glass, which a learned potential quenched from the melt. r²SCAN in the DFT code relaxed the atoms without spin, in a cell whose volume the potential had set, and HSE06 was run on the result. A gap lies between a cell's highest filled and lowest empty levels at Γ, so tail and defect states count. The formation energy is from the elements' crystals and O₂ and N₂ molecules, with no correction. The quench is many orders of magnitude faster than any real melt's, and the glass has no hydrogen or pores, so a deposited film may be denser or lighter. This composition may crystallise, unmix or lose nitrogen when it is really melted.", "check_against_measurements": "None of these values has been checked against measurements.", "atoms_in_the_cell": {"Al": 2, "N": 17, "O": 36, "Si": 18, "Ta": 9}, "shows_crystalline_order": false, "formation_energy_ev_per_atom": -2.212, "r2scan_gap_ev": 2.525, "hse06_gap_ev": 3.423, "relaxation": {"converged": true, "steps": 7, "energy_change_ev": -0.301, "largest_force_left_ev_per_angstrom": 0.054}, "structure_from_the_learned_potential": {"cubic_cell_side_angstrom": 10.474, "positions_angstrom": {"Al": [[0.581, 0.525, 4.493], [9.938, 5.791, 3.092]], "N": [[9.932, 1.591, 1.345], [7.534, 9.598, 3.048], [2.473, 3.923, 5.983], [2.101, 9.346, 7.233], [8.532, 6.814, 3.758], [4.931, 10.388, 7.147], [4.392, 7.997, 5.646], [7.223, 4.751, 5.216], [8.019, 0.705, 10.141], [10.282, 4.728, 4.82], [6.056, 7.072, 3.64], [4.118, 2.71, 3.919], [4.384, 7.791, 8.058], [6.588, 3.648, 0.04], [9.062, 3.057, 7.606], [3.565, 1.453, 8.553], [4.579, 1.36, 0.797]], "O": [[6.421, 1.802, 8.541], [4.196, 5.45, 4.276], [7.819, 0.318, 6.849], [10.172, 4.268, 2.213], [7.195, 8.808, 5.363], [10.258, 10.206, 5.865], [3.385, 5.332, 8.507], [2.885, 1.201, 5.971], [2.004, 9.062, 1.694], [7.303, 7.847, 7.901], [6.902, 1.46, 2.001], [2.066, 2.286, 0.333], [4.271, 4.476, 1.8], [3.301, 7.675, 3.294], [8.966, 5.675, 7.933], [9.52, 9.149, 1.073], [4.941, 2.687, 6.551], [1.766, 9.824, 4.128], [5.44, 6.231, 10.064], [2.045, 4.295, 3.325], [0.911, 2.226, 4.52], [7.098, 4.935, 2.444], [2.173, 6.623, 6.651], [0.847, 8.154, 10.027], [9.954, 8.164, 7.569], [8.403, 2.14, 4.946], [4.078, 10.179, 3.024], [6.183, 0.875, 4.459], [3.231, 7.427, 10.416], [9.96, 3.916, 9.946], [9.539, 0.373, 3.575], [10.261, 0.225, 8.338], [10.452, 6.763, 1.708], [2.675, 10.146, 10.072], [8.933, 7.243, 9.913], [0.89, 4.685, 7.967]], "Si": [[1.226, 3.791, 4.69], [9.843, 4.361, 8.403], [7.42, 8.113, 3.797], [4.083, 6.658, 9.253], [7.177, 5.749, 3.885], [2.76, 9.187, 3.087], [4.469, 7.063, 4.226], [3.161, 0.253, 7.29], [2.235, 8.696, 0.162], [8.787, 7.273, 8.295], [10.058, 7.739, 0.516], [5.082, 1.563, 7.71], [3.189, 1.232, 10.226], [0.307, 9.544, 7.26], [3.124, 7.931, 6.857], [2.284, 5.095, 7.27], [3.666, 4.265, 3.305], [3.602, 2.652, 5.618]], "Ta": [[5.102, 1.248, 2.949], [8.746, 3.809, 5.669], [5.894, 5.029, 0.991], [6.39, 1.803, 0.115], [0.362, 3.102, 0.953], [7.973, 0.246, 4.809], [8.599, 1.196, 8.3], [8.661, 0.197, 1.661], [5.808, 8.67, 6.917]]}}, "structure_relaxed_by_dft": {"cubic_cell_side_angstrom": 10.474, "positions_angstrom": {"Al": [[0.571, 0.523, 4.481], [9.934, 5.812, 3.056]], "N": [[10.064, 1.542, 1.379], [7.544, 9.666, 3.057], [2.482, 3.919, 5.978], [2.103, 9.329, 7.215], [8.516, 6.85, 3.645], [4.938, 10.382, 7.127], [4.404, 8.002, 5.63], [7.263, 4.794, 5.196], [8.034, 0.755, 10.181], [10.255, 4.717, 4.831], [6.043, 7.083, 3.564], [4.1, 2.7, 3.922], [4.402, 7.791, 8.048], [6.498, 3.738, 10.45], [9.088, 2.979, 7.65], [3.571, 1.452, 8.541], [4.636, 1.36, 0.786]], "O": [[6.423, 1.803, 8.567], [4.18, 5.463, 4.274], [7.754, 0.198, 6.923], [10.092, 4.264, 2.218], [7.167, 8.784, 5.333], [10.226, 10.162, 5.836], [3.39, 5.337, 8.546], [2.891, 1.179, 5.975], [1.986, 9.087, 1.704], [7.337, 7.784, 7.859], [6.93, 1.564, 2.011], [2.14, 2.346, 0.351], [4.221, 4.46, 1.812], [3.295, 7.684, 3.294], [8.999, 5.594, 7.9], [9.375, 9.103, 1.115], [4.951, 2.678, 6.55], [1.77, 9.819, 4.136], [5.385, 6.318, 10.161], [2.019, 4.291, 3.311], [0.947, 2.212, 4.51], [7.059, 4.879, 2.446], [2.206, 6.599, 6.657], [0.779, 8.297, 10.035], [9.974, 8.097, 7.523], [8.421, 2.115, 5.052], [4.09, 10.189, 3.026], [6.184, 0.914, 4.452], [3.143, 7.469, 10.35], [9.999, 3.876, 9.992], [9.517, 0.412, 3.574], [10.234, 0.165, 8.31], [0.032, 6.781, 1.673], [2.696, 10.183, 10.08], [8.963, 7.19, 9.887], [0.916, 4.653, 7.984]], "Si": [[1.201, 3.784, 4.695], [9.879, 4.285, 8.444], [7.403, 8.149, 3.748], [4.076, 6.686, 9.27], [7.19, 5.765, 3.835], [2.763, 9.197, 3.089], [4.484, 7.075, 4.206], [3.172, 0.233, 7.29], [2.201, 8.756, 0.157], [8.812, 7.202, 8.266], [10.039, 7.756, 0.508], [5.102, 1.55, 7.71], [3.217, 1.263, 10.235], [0.295, 9.494, 7.229], [3.146, 7.91, 6.843], [2.309, 5.077, 7.296], [3.643, 4.266, 3.327], [3.599, 2.631, 5.633]], "Ta": [[5.117, 1.252, 2.949], [8.736, 3.839, 5.719], [5.836, 5.051, 1.028], [6.407, 1.879, 0.133], [0.418, 3.098, 1.024], [7.982, 0.241, 4.824], [8.593, 1.156, 8.305], [8.663, 0.243, 1.64], [5.848, 8.656, 6.923]]}}, "run_times": ["a learned potential's quench at 7 K/ps in LAMMPS, 4 melts to a run, 4 runs (399 to 402 atoms): 3,686 to 4,222 s each on 4 vCPUs (AMD EPYC).", "a learned potential's quench of 6 small cells in LAMMPS (82 atoms): 227 s on 4 vCPUs (AMD EPYC).", "r²SCAN relaxation, 6 runs (79 to 82 atoms): 29 to 209 s each on 16 vCPUs (AMD EPYC, Intel Xeon).", "r²SCAN single point, 6 runs (79 to 82 atoms): 7 to 35 s each on 16 vCPUs (AMD EPYC, Intel Xeon).", "HSE06 single point, 6 runs (79 to 82 atoms): 13 to 43 s each on 16 vCPUs (AMD EPYC, Intel Xeon)."]}